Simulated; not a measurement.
{"material": "P-3m1 ZrS₂(0001) on Pnma CaSc₂O₄(001)", "family": "junctions of semiconductors and insulators", "design": {"substrate": "CaSc2O4", "film": "ZrS2", "fit": 1}, "method": "One abrupt interface between two stoichiometric slabs in vacuum, at 0 K, with the film strained to the substrate. Indices are on the axes of each space group's standard setting. Each crystal was relaxed beforehand in r²SCAN+rVV10 in VASP. The learned potential PET-MAD ranked its faces and endings, and with D3 chose the arrangement, and but for magnetic metals and some other magnets set the film's thinning and inner displacements and each slab's far face, which DFT holds as they are. r²SCAN+rVV10 in our DFT code (PAW, 480 eV, dipole correction) relaxed up to 6 Å on each side of the interface, and the same atoms of each slab alone, for up to three pairs of endings. The values are those of the pair with the highest work of separation less the cost of its two cuts, which is the potential's less what the bare slabs gain in DFT. Band edges are those of the unstrained bulk crystals in HSE06, plus any spin–orbit shift from r²SCAN in VASP, lined up by the atoms' potentials in each slab's middle, and followed to the interface along any field there.", "check_against_measurements": {"summary": "The valence offsets were compared with published measurements on 103 pairs, whatever face was measured, and the conduction offsets on 40, many of them derived from measured gaps. They were 0.91 and 0.93 eV off (root mean square). Half of the valence offsets were within 0.38 eV, but 19 missed by over 1 eV, and the worst by 3.9 eV. Sorted afterwards, those with a face that is said to be made neutral by a partly filled plane, or with a warning of a field, did no better than predicting no change, and those with a gap of over 6 eV were about 1.2 eV off. The work and the dipole are unchecked. About a fifth of the library was added after this comparison: most of its magnets, ordered alloys and semimetals, every crystal of over 24 atoms, and those with Pr, Nd or a noble gas.", "properties": {"valence offset": {"bar": "missed, with a mean error in a change of 0.92 eV, against a bar of 0.35 and 1.76 for predicting no change", "least_change_taken_as_resolved": "0.95 eV"}, "conduction offset": {"bar": "missed, with a mean error in a change of 0.70 eV, against a bar of 0.35 and 1.42 for predicting no change", "least_change_taken_as_resolved": "0.95 eV"}}}, "warnings": ["Only those faces of CaSc₂O₄ that have small cells were tried, so it may have one of lower energy.", "Nothing tests how far the two crystals would react in time, or whether this interface could be grown. Other faces, endings or oxygen contents can give very different values."], "substrate": {"formula": "CaSc2O4", "space_group": "Pnma", "lattice_lengths_A": [9.422, 3.139, 11.103], "face": "(001)", "cells_in_the_ending": 1, "outer_planes_before_relaxing": "O, CaO at 0.6 Å, Sc₂ at 1.2 Å, O at 1.6 Å", "on_the_relaxed_bare_face": "each element's outermost atom lies at a depth of 0.0 Å for O, 0.8 Å for Ca and 0.9 Å for Sc", "hse06_gap_eV": 5.2, "r2scan_rvv10_gap_without_spin_orbit_coupling_eV": 3.99, "spin_orbit_coupling_included": false, "bare_ionisation_energy_eV": 6.77, "bare_electron_affinity_eV": 1.58}, "film": {"formula": "ZrS2", "space_group": "P-3m1", "lattice_lengths_A": [3.678, 3.678, 5.856], "face": "(0001)", "cells_in_the_ending": 1, "outer_planes_before_relaxing": "S, Zr at 1.4 Å, S at 2.9 Å", "on_the_relaxed_bare_face": "each element's outermost atom lies at a depth of 0.0 Å for S and 1.4 Å for Zr", "note": "The lattice lengths are the unstrained crystal's, and the bare levels the strained film's.", "hse06_gap_eV": 1.67, "r2scan_rvv10_gap_without_spin_orbit_coupling_eV": 1.17, "spin_orbit_coupling_included": true, "bare_ionisation_energy_eV": 6.87, "bare_electron_affinity_eV": 5.2}, "fit": "5 cells of ZrS₂(0001) on 2 of CaSc₂O₄(001), with [1-100] along [010], in 59.2 Å² and 172 atoms; the film is strained by +2.5% and −1.4% in the plane and −0.1% along its normal", "values": {"valence_offset_eV": 0.07, "conduction_offset_eV": -3.46, "work_of_separation_J_per_m2": 0.42, "shortest_distance_across_A": 2.53, "interface_dipole_eV": 0.17, "alignment": "between types I and II, as the two valence edges are nearly level"}, "standard_errors": {}, "definitions": {"valence_offset_eV": "The film's valence edge less the substrate's.", "conduction_offset_eV": "The film's conduction edge less the substrate's.", "work_of_separation_J_per_m2": "The energy to part the interface into two relaxed slabs, with the film still strained.", "shortest_distance_across_A": "The shortest distance between an atom of the substrate and one of the film.", "interface_dipole_eV": "How far joining raises the film's levels against the substrate's, from where a common vacuum level puts them."}, "search": ["the learned potential PET-MAD, with D3's dispersion, relaxed 32 placings, and has a work of separation of 0.66 J/m² for this one", "CaSc₂O₄ ends, before relaxing and in one cell of its face, in O, CaO at 0.6 Å, Sc₂ at 1.2 Å, O at 1.6 Å", "ZrS₂ ends, before relaxing and in one cell of its face, in S, Zr at 1.4 Å, S at 2.9 Å"], "other_endings": [], "bonding": "shortest distance across 2.53 Å (S–O, the film's atom first); contacts within 1.17 times their covalent radii and 0.7 Å of both atoms' shortest: S–Ca 3.4 per nm² at 3.18–3.23 Å", "structure": {"cell_A": [[-6.279, 0.0, 0.0], [-3.139, -9.422, 0.0], [0.0, 0.0, 57.6]], "symbols": "O O Ca Sc Sc O O O O Sc Sc Ca O O O O Ca Sc Sc O O O O Sc Sc Ca O O O O Ca Sc Sc O O O O Sc Sc Ca O O O O Ca Sc Sc O O O O Sc Sc Ca O O O O Ca Sc Sc O O O O Sc Sc Ca O O O O Ca Sc Sc O O O O Sc Sc Ca O O O O Ca Sc Sc O O O O Sc Sc Ca O O O O Ca Sc Sc O O O O Sc Sc Ca O O S Zr S S Zr S S Zr S S Zr S S Zr S S Zr S S Zr S S Zr S S Zr S S Zr S S Zr S S Zr S S Zr S S Zr S S Zr S S Zr S S Zr S S Zr S S Zr S S Zr S", "substrate_atoms": 112, "positions_from_the_learned_potential_A": [[-7.06, -9.2, 7.0], [-5.49, -2.66, 7.58], [-3.92, -7.11, 7.75], [-3.92, -3.79, 8.06], [-5.49, -0.6, 7.91], [-5.49, -5.37, 8.11], [-5.49, -8.08, 9.1], [-3.92, -1.08, 9.53], [-3.92, -3.96, 10.05], [-3.92, -8.67, 10.45], [-5.49, -5.38, 10.46], [-5.49, -2.23, 10.84], [-3.92, -6.61, 11.14], [-5.49, -9.18, 11.66], [-5.49, -4.51, 12.35], [-3.92, -1.96, 12.83], [-5.49, -7.01, 13.05], [-5.49, -0.67, 13.5], [-3.92, -3.96, 13.56], [-3.92, -8.67, 13.9], [-3.92, -5.88, 14.49], [-5.49, -3.54, 15.01], [-5.49, -0.75, 15.59], [-5.49, -5.46, 15.94], [-3.92, -8.75, 15.99], [-3.92, -2.41, 16.45], [-5.49, -7.46, 16.66], [-3.92, -4.91, 17.15], [-3.92, -0.2, 17.9], [-5.49, -2.75, 18.38], [-3.92, -7.12, 18.6], [-3.92, -4.04, 19.06], [-5.49, -0.75, 19.11], [-5.49, -5.47, 19.46], [-5.49, -8.25, 20.04], [-3.92, -1.17, 20.56], [-3.92, -3.96, 21.14], [-3.92, -8.67, 21.49], [-5.49, -5.38, 21.55], [-5.49, -2.3, 22.0], [-3.92, -6.67, 22.22], [-5.49, -9.23, 22.7], [-5.49, -4.44, 23.36], [-3.93, -1.91, 23.89], [-5.49, -7.01, 24.2], [-5.5, -0.72, 24.64], [-3.92, -3.95, 24.58], [-3.94, -8.73, 25.02], [-3.92, -5.81, 25.43], [-5.49, -3.39, 25.94], [-5.51, -0.73, 26.86], [-5.46, -5.38, 27.02], [-3.95, -8.61, 27.04], [-3.92, -2.45, 27.4], [-5.51, -7.41, 27.35], [-3.88, -4.59, 27.95], [-3.92, -9.2, 7.0], [-2.35, -2.66, 7.58], [-7.06, -7.11, 7.75], [-7.06, -3.79, 8.06], [-2.35, -0.6, 7.91], [-2.35, -5.37, 8.11], [-8.63, -8.08, 9.1], [-0.78, -1.08, 9.53], [-7.06, -3.96, 10.05], [-7.06, -8.67, 10.45], [-2.35, -5.38, 10.46], [-2.35, -2.23, 10.84], [-7.06, -6.61, 11.14], [-8.63, -9.18, 11.66], [-2.35, -4.51, 12.35], [-0.78, -1.96, 12.83], [-2.35, -7.01, 13.05], [-2.35, -0.67, 13.5], [-7.06, -3.96, 13.56], [-7.06, -8.67, 13.9], [-7.06, -5.88, 14.49], [-2.35, -3.54, 15.01], [-2.35, -0.75, 15.59], [-2.35, -5.46, 15.94], [-7.06, -8.75, 15.99], [-7.06, -2.41, 16.45], [-8.63, -7.46, 16.66], [-7.06, -4.91, 17.15], [-0.78, -0.2, 17.9], [-2.35, -2.75, 18.38], [-7.06, -7.12, 18.6], [-7.06, -4.04, 19.06], [-2.35, -0.75, 19.11], [-2.35, -5.47, 19.46], [-8.63, -8.25, 20.04], [-0.78, -1.17, 20.56], [-7.06, -3.96, 21.14], [-7.06, -8.67, 21.49], [-2.35, -5.38, 21.55], [-2.35, -2.3, 22.0], [-7.06, -6.67, 22.22], [-8.63, -9.23, 22.7], [-2.35, -4.44, 23.36], [-0.79, -1.91, 23.88], [-2.36, -7.0, 24.19], [-2.36, -0.71, 24.63], [-7.06, -3.95, 24.58], [-7.07, -8.72, 25.01], [-7.06, -5.82, 25.43], [-2.33, -3.39, 25.94], [-2.37, -0.73, 26.89], [-2.32, -5.38, 27.02], [-7.08, -8.59, 27.01], [-7.06, -2.49, 27.42], [-8.66, -7.43, 27.35], [-7.03, -4.65, 27.97], [-3.5, -3.23, 50.6], [-2.47, -1.35, 49.17], [-4.58, -1.34, 47.74], [-3.56, -3.23, 44.82], [-2.52, -1.35, 43.38], [-4.63, -1.35, 41.95], [-3.56, -3.23, 38.96], [-2.52, -1.35, 37.53], [-4.63, -1.35, 36.1], [-3.61, -3.2, 33.18], [-2.57, -1.33, 31.77], [-4.69, -1.36, 30.23], [-6.64, -5.11, 50.6], [-5.61, -3.23, 49.17], [-1.44, -3.22, 47.74], [-6.7, -5.12, 44.82], [-5.66, -3.23, 43.38], [-1.49, -3.23, 41.95], [-6.7, -5.12, 38.96], [-5.66, -3.23, 37.53], [-1.49, -3.23, 36.1], [-6.78, -5.1, 33.2], [-5.73, -3.26, 31.79], [-1.57, -3.19, 30.32], [-6.64, -8.88, 50.6], [-5.61, -7.0, 49.17], [-7.72, -6.99, 47.74], [-6.7, -8.89, 44.82], [-5.66, -7.0, 43.38], [-7.77, -7.0, 41.95], [-6.7, -8.89, 38.96], [-5.66, -7.0, 37.53], [-7.77, -7.0, 36.1], [-6.76, -8.88, 33.15], [-5.73, -6.96, 31.76], [-7.83, -6.96, 30.31], [-3.5, -6.99, 50.6], [-2.47, -5.11, 49.17], [-4.58, -5.11, 47.74], [-3.56, -7.0, 44.82], [-2.52, -5.12, 43.38], [-4.63, -5.12, 41.95], [-3.56, -7.0, 38.96], [-2.52, -5.12, 37.53], [-4.63, -5.12, 36.1], [-3.61, -7.02, 33.17], [-2.61, -5.12, 31.77], [-4.72, -5.11, 30.39], [-6.64, -1.34, 50.6], [-8.75, -8.88, 49.17], [-4.58, -8.88, 47.74], [-6.7, -1.35, 44.82], [-8.8, -8.88, 43.38], [-4.63, -8.89, 41.95], [-6.7, -1.35, 38.96], [-8.8, -8.88, 37.53], [-4.63, -8.89, 36.1], [-0.46, -1.31, 33.15], [-8.85, -8.85, 31.71], [-4.68, -8.88, 30.25]], "relaxed_positions_A": [[-7.06, -9.2, 7.0], [-5.49, -2.66, 7.58], [-3.92, -7.11, 7.75], [-3.92, -3.79, 8.06], [-5.49, -0.6, 7.91], [-5.49, -5.37, 8.11], [-5.49, -8.08, 9.1], [-3.92, -1.08, 9.53], [-3.92, -3.96, 10.05], [-3.92, -8.67, 10.45], [-5.49, -5.38, 10.46], [-5.49, -2.23, 10.84], [-3.92, -6.61, 11.14], [-5.49, -9.18, 11.66], [-5.49, -4.51, 12.35], [-3.92, -1.96, 12.83], [-5.49, -7.01, 13.05], [-5.49, -0.67, 13.5], [-3.92, -3.96, 13.56], [-3.92, -8.67, 13.9], [-3.92, -5.88, 14.49], [-5.49, -3.54, 15.01], [-5.49, -0.75, 15.59], [-5.49, -5.46, 15.94], [-3.92, -8.75, 15.99], [-3.92, -2.41, 16.45], [-5.49, -7.46, 16.66], [-3.92, -4.91, 17.15], [-3.92, -0.2, 17.9], [-5.49, -2.75, 18.38], [-3.92, -7.12, 18.6], [-3.92, -4.04, 19.06], [-5.49, -0.75, 19.11], [-5.49, -5.47, 19.46], [-5.49, -8.25, 20.04], [-3.92, -1.17, 20.56], [-3.92, -3.96, 21.14], [-3.92, -8.67, 21.49], [-5.49, -5.38, 21.55], [-5.49, -2.3, 22.0], [-3.92, -6.67, 22.22], [-5.49, -9.23, 22.7], [-5.49, -4.46, 23.39], [-3.93, -1.91, 23.93], [-5.5, -6.98, 24.17], [-5.5, -0.68, 24.61], [-3.92, -3.96, 24.59], [-3.94, -8.69, 25.01], [-3.92, -5.81, 25.49], [-5.49, -3.42, 25.97], [-5.51, -0.71, 26.87], [-5.49, -5.39, 27.04], [-3.95, -8.59, 27.03], [-3.93, -2.44, 27.37], [-5.51, -7.41, 27.43], [-3.91, -4.58, 28.03], [-3.92, -9.2, 7.0], [-2.35, -2.66, 7.58], [-7.06, -7.11, 7.75], [-7.06, -3.79, 8.06], [-2.35, -0.6, 7.91], [-2.35, -5.37, 8.11], [-8.63, -8.08, 9.1], [-0.78, -1.08, 9.53], [-7.06, -3.96, 10.05], [-7.06, -8.67, 10.45], [-2.35, -5.38, 10.46], [-2.35, -2.23, 10.84], [-7.06, -6.61, 11.14], [-8.63, -9.18, 11.66], [-2.35, -4.51, 12.35], [-0.78, -1.96, 12.83], [-2.35, -7.01, 13.05], [-2.35, -0.67, 13.5], [-7.06, -3.96, 13.56], [-7.06, -8.67, 13.9], [-7.06, -5.88, 14.49], [-2.35, -3.54, 15.01], [-2.35, -0.75, 15.59], [-2.35, -5.46, 15.94], [-7.06, -8.75, 15.99], [-7.06, -2.41, 16.45], [-8.63, -7.46, 16.66], [-7.06, -4.91, 17.15], [-0.78, -0.2, 17.9], [-2.35, -2.75, 18.38], [-7.06, -7.12, 18.6], [-7.06, -4.04, 19.06], [-2.35, -0.75, 19.11], [-2.35, -5.47, 19.46], [-8.63, -8.25, 20.04], [-0.78, -1.17, 20.56], [-7.06, -3.96, 21.14], [-7.06, -8.67, 21.49], [-2.35, -5.38, 21.55], [-2.35, -2.3, 22.0], [-7.06, -6.67, 22.22], [-8.63, -9.23, 22.7], [-2.36, -4.46, 23.39], [-0.79, -1.91, 23.92], [-2.36, -6.98, 24.18], [-2.36, -0.68, 24.6], [-7.06, -3.96, 24.59], [-7.07, -8.69, 25.01], [-7.06, -5.82, 25.48], [-2.35, -3.43, 25.98], [-2.37, -0.71, 26.89], [-2.34, -5.39, 27.05], [-7.08, -8.58, 27.0], [-7.07, -2.48, 27.38], [-8.65, -7.42, 27.42], [-7.05, -4.63, 28.02], [-3.46, -3.19, 50.71], [-2.43, -1.31, 49.28], [-4.54, -1.3, 47.85], [-3.52, -3.2, 44.92], [-2.49, -1.31, 43.49], [-4.59, -1.31, 42.06], [-3.52, -3.2, 39.07], [-2.49, -1.31, 37.64], [-4.59, -1.31, 36.2], [-3.57, -3.17, 33.25], [-2.53, -1.3, 31.84], [-4.64, -1.33, 30.31], [-6.6, -5.07, 50.71], [-5.57, -3.19, 49.28], [-1.4, -3.19, 47.85], [-6.66, -5.08, 44.92], [-5.62, -3.19, 43.49], [-1.45, -3.2, 42.06], [-6.66, -5.08, 39.07], [-5.62, -3.19, 37.64], [-1.45, -3.2, 36.2], [-6.73, -5.09, 33.24], [-5.69, -3.23, 31.83], [-1.52, -3.17, 30.39], [-6.6, -8.84, 50.71], [-5.57, -6.96, 49.28], [-7.68, -6.95, 47.85], [-6.66, -8.85, 44.92], [-5.62, -6.96, 43.49], [-7.73, -6.96, 42.06], [-6.66, -8.85, 39.07], [-5.62, -6.96, 37.64], [-7.73, -6.96, 36.2], [-6.71, -8.83, 33.2], [-5.69, -6.92, 31.73], [-7.81, -6.94, 30.36], [-3.46, -6.96, 50.71], [-2.43, -5.08, 49.28], [-4.54, -5.07, 47.85], [-3.52, -6.96, 44.92], [-2.49, -5.08, 43.49], [-4.59, -5.08, 42.06], [-3.52, -6.96, 39.07], [-2.49, -5.08, 37.64], [-4.59, -5.08, 36.2], [-3.59, -7.0, 33.21], [-2.57, -5.09, 31.83], [-4.65, -5.05, 30.41], [-6.6, -1.3, 50.71], [-8.71, -8.85, 49.28], [-4.54, -8.84, 47.85], [-6.66, -1.31, 44.92], [-8.76, -8.85, 43.49], [-4.59, -8.85, 42.06], [-6.66, -1.31, 39.07], [-8.76, -8.85, 37.64], [-4.59, -8.85, 36.2], [-0.41, -1.29, 33.23], [-8.81, -8.82, 31.78], [-4.64, -8.88, 30.32]], "largest_force_eV_per_A": 0.057}, "run_times": ["structure search with the learned potential PET-MAD and D3 (172 atoms): 303 s on 16 vCPUs (AMD EPYC).", "r²SCAN+rVV10 potentials and edges of a bulk crystal in our DFT code, 2 runs (3 to 28 atoms): 11 to 17 s each on 16 vCPUs (Intel Xeon).", "HSE06 band edges of a bulk crystal in our DFT code (28 atoms): 17 s on 60 vCPUs (AMD EPYC).", "HSE06 band edges of a bulk crystal in our DFT code (3 atoms): 8 s on 16 vCPUs (AMD EPYC).", "r²SCAN+rVV10 relaxation of a slab in our DFT code, 3 runs (60 to 172 atoms): 43 to 1,066 s each on 16 vCPUs (AMD EPYC, Intel Xeon).", "r²SCAN+rVV10 single point of a slab in our DFT code, 3 runs (60 to 172 atoms): 19 to 185 s each on 16 vCPUs (AMD EPYC, Intel Xeon)."]}